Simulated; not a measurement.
{"formula": "Y4Pt5Cu", "space_group": "C2/m", "property": "Bader charges", "method": {"name": "r²SCAN, with Bader's analysis of the density", "program": "our DFT code", "known_error": "In our tests on over 100 crystals, our DFT code's and VASP's mean charges of an element differed by 0.01 e in the median, and by about 0.3 e at most, in perchlorates, where our DFT code's match a calculation with all the electrons."}, "notes": ["Sites are numbered by element in the order of the structure's list, and are given only where an element's atoms differ by 0.05 e or more.", "A Bader charge is not an oxidation state: in a salt it's usually smaller, and in an alloy it also counts how the atoms share the space.", "Our own script averages the atoms' charges, and gives any maximum of the density on a bond between two like atoms of a non-metal or metalloid to those atoms.", "Electrons between the atoms, as in an electride, count as an atom's unless the density has a maximum there.", "The values leave out spin–orbit coupling."], "structure": {"cell": {"a": 17.096, "b": 4.328, "c": 5.55, "beta": 100.72}, "sites": [["Y", "4i", 0.171, 0, 0.8165], ["Y", "4i", 0.3904, 0, 0.7302], ["Pt", "2a", 0, 0, 0], ["Pt", "4i", 0.2306, 0, 0.3371], ["Pt", "4i", 0.4417, 0, 0.2617], ["Cu", "2c", 0, 0, 0.5]], "relaxed_in": "r²SCAN", "starting_structure": "a guess, made by putting other elements into another crystal's structure, and relaxing or resizing it with learned potentials"}, "values": {"mean_charges_e": {"Y": 1.77, "Pt": -1.43, "Cu": 0.04}, "charges_of_unlike_sites_e": {"Pt1": -1.01, "Pt2": -1.69, "Pt3": -1.37}, "mean_basin_volumes_Å3": {"Y": 14.6, "Pt": 25.8, "Cu": 14.1}}, "ground_state": {"method": "r²SCAN", "program": "our DFT code", "energy_above_hull_meV_per_atom": 4, "magnetic_order": "none"}, "run_times": {"this_property": ["Our DFT code, r²SCAN single point with Bader charges (10 atoms, 480 k-points): 18 s on 16 vCPUs (AMD EPYC)."]}}